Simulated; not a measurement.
{"formula": "Cs3Al2P3", "space_group": "P2_1/m", "property": "band gap", "method": {"name": "HSE06, without phonons or spin–orbit coupling, but for the values that name the coupling", "program": "dft", "known_error": "In our tests on 150 semiconductors to which it gave 1 to 4 eV, HSE06 missed the measured gap by 0.3 eV on average, and was up to about 1 eV too narrow in ionic ones."}, "notes": ["Coordinates of k are in the reciprocal axes of the conventional cell."], "values": {"band_gap_eV": 1.94, "gap_type": "direct", "valence_top_at": "zone-boundary point k = (0.5, 0, 0)", "conduction_bottom_at": "zone-boundary point k = (0.5, 0, 0)", "least_direct_gap_eV": 1.94, "band_gap_with_spin_orbit_eV": 1.94}, "structure": {"cell": {"a": 7.932, "b": 5.881, "c": 10.639, "beta": 109.47}, "sites": [["Cs", "2e", 0.0264, 0.25, 0.1463], ["Cs", "2e", 0.3486, 0.25, 0.9395], ["Cs", "2e", 0.9629, 0.25, 0.5954], ["Al", "4f", 0.4903, 0.5, 0.3512], ["P", "2e", 0.3338, 0.25, 0.4652], ["P", "2e", 0.6645, 0.25, 0.2726], ["P", "2e", 0.7025, 0.25, 0.8072]], "relaxed_in": "r²SCAN+rVV10", "starting_structure": "a guess, made by putting other elements into another crystal's structure, and relaxing or resizing it with learned potentials"}, "ground_state": {"method": "r²SCAN+rVV10", "program": "dft", "energy_above_hull_meV_per_atom": 0, "band_gap_eV": 1.52, "magnetic_order": "none"}, "notes_on_the_results": {"notes": ["Spin–orbit coupling doesn't change the gap in r²SCAN on this structure, and so is taken not to change HSE06's."]}, "run_times": {"this_property": ["HSE06 single point with band energies (16 atoms, 24 k-points, bands at 5 k-points): 17 s on 16 vCPUs (AMD EPYC).", "r²SCAN single point (16 atoms, 24 k-points): 23 s on 4 vCPUs (Intel Xeon).", "r²SCAN single point (16 atoms, 96 k-points): 9 s on 16 vCPUs (AMD EPYC).", "r²SCAN single point with band energies (16 atoms, 24 k-points, bands at 63 k-points): 11 s on 16 vCPUs (AMD EPYC).", "r²SCAN single point with band energies, 2 runs (16 atoms, 24 k-points): 25 s (bands at 17 k-points) and 32 s (bands at 20 k-points) on 4 vCPUs (Intel Xeon).", "r²SCAN+SOC single point with band energies (16 atoms, 24 k-points, with a search for the band edges over many further k-points): 11 s on 16 vCPUs (AMD EPYC).", "Together these used 18 vCPU-minutes.", "Of these, the runs added for a study of the band edges with spin–orbit coupling (methods run: r²SCAN, r²SCAN+SOC) used 14 vCPU-minutes.", "A calculation may also rest on runs that weren't added for it."]}}